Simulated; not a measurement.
{"formula": "Sr5Pa3O12", "space_group": "P-62m", "property": "magnetic ground state among collinear orders", "method": {"name": "r²SCAN", "program": "dft", "known_error": "On compounds of Ce, Yb and the actinides in our tests, it told rightly whether a magnet has a net moment or is an antiferromagnet in 29 of 41, and gave moments to 30 of 43 that have no magnetic order. Its competing phases and elements may have used any of our builds. Put on one zero, their energies agreed within 0.13 meV per atom in nine of ten, but about one magnetic run in fifty ended in another state."}, "notes": ["The moments are spins alone, and a site's is that within a sphere whose radius is about 0.4 of its atom's shortest bond.", "The values with spin–orbit coupling rest on a further run, with no atom moved and the spins started along c. All the others leave it out.", "The polarisation is averaged over about 0.1 eV.", "Few compounds of Pa have been made, so a missing competing phase is likelier than usual.", "r²SCAN can give a metal moments that are too large, or that the real one lacks, and can choose the wrong order."], "caution": "Some of these results are doubtful; see the notes after them.", "structure": {"cell": {"a": 10.179, "c": 3.619}, "sites": [["Sr", "2c", "1/3", "2/3", 0], ["Sr", "3f", 0.2849, 0, 0], ["Pa", "3g", 0.656, 0, 0.5], ["O", "3f", 0.5264, 0, 0], ["O", "3f", 0.7922, 0, 0], ["O", "6k", 0.2052, 0.4468, 0.5]], "relaxed_in": "r²SCAN", "starting_structure": "a guess, made by putting other elements into another crystal's structure, and relaxing or resizing it with learned potentials"}, "values": {"magnetic_order": "ferromagnetic", "kind_of_order_is_decided_in_this_method": false, "net_moment_μB_per_formula_unit": 1.0, "magnetisation_T": 0.036, "site_moments_μB": {"Pa": 0.24}, "spin_polarisation_at_fermi_level_percent": 100, "whole_band_gap_of_the_insulating_spin_eV": 4.1, "with_spin_orbit": {"sizes_of_spin_moments_μB": {"Pa": 0.2}, "net_spin_moment_μB_per_formula_unit": 0.85}, "without_it_on_the_same_k_points": {"sizes_of_spin_moments_μB": {"Pa": 0.24}, "net_spin_moment_μB_per_formula_unit": 1.0}, "list_of_orders": [{"order": "parallel spins", "energy_meV_per_magnetic_atom": 0}, {"order": "spins opposed in none of the Pa–Pa pairs at 3.62 Å, 2/3 at 5.78 Å and 2/3 at 6.07 Å", "energy_meV_per_magnetic_atom": 0.2}, {"order": "spins opposed in none of the Pa–Pa pairs at 3.62 Å, 2/3 at 5.78 Å and none at 6.07 Å", "energy_meV_per_magnetic_atom": 0.2}, {"order": "spins opposed in half of the Pa–Pa pairs at 3.62 Å, none at 5.78 Å and none at 6.07 Å", "energy_meV_per_magnetic_atom": 10.8}, {"order": "spins opposed in all of the Pa–Pa pairs at 3.62 Å, none at 5.78 Å and none at 6.07 Å", "energy_meV_per_magnetic_atom": 28}]}, "ground_state": {"method": "r²SCAN", "program": "dft", "energy_above_hull_meV_per_atom": 0}, "notes_on_the_results": {"notes": ["By their coarse meshes of k-points, the list's energies can be several meV off.", "The magnetic order is undecided, since the lowest states are too close to rank with confidence. One of them has opposed spins and no net moment, and the values are for another.", "This is the lowest state found from eight collinear starts. The list's distances and energies, per Pa, are from rougher runs with fewer k-points, on the structure relaxed from parallel spins. With the full k-points, and relaxed only where that promised a gain, the best other state (spins opposed in none of the pairs at 3.62 Å, 2/3 at 5.78 Å and none at 6.07 Å) lies 0.2 meV per Pa higher. The best other state turns over less often than the simplest orders do, as with two layers up and two down, or unevenly, as with one spin in four. Against parallel spins, the lowest of the simplest lies at +28 meV per Pa with the full k-points. The list leaves out further states, from +29 up.", "It is a half-metal, with its gap in the minority spin. r²SCAN puts the filled 5f levels of protactinium too high and the empty ones too low, which can close a gap, and then makes its magnetic order and spin polarisation unreliable. Such salts are usually insulators, so the real crystal may well have a gap."]}}